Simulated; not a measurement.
{"material": "Pnma ScAlO₃(100) on P2₁3 RuSi(100)", "family": "junctions of semiconductors and insulators", "design": {"substrate": "RuSi", "film": "ScAlO3", "fit": 1}, "method": "One abrupt interface between two stoichiometric slabs in vacuum, at 0 K, with the film strained to the substrate. Indices are on the axes of each space group's standard setting. Each crystal was relaxed beforehand in r²SCAN+rVV10 in VASP. The learned potential PET-MAD ranked its faces and endings, and with D3 chose the arrangement, and but for magnetic metals and some other magnets set the film's thinning and inner displacements and each slab's far face, which DFT holds as they are. r²SCAN+rVV10 in our DFT code (PAW, 480 eV, dipole correction) relaxed up to 6 Å on each side of the interface, and the same atoms of each slab alone, for up to three pairs of endings. The values are those of the pair with the highest work of separation less the cost of its two cuts, which is the potential's less what the bare slabs gain in DFT. Band edges are those of the unstrained bulk crystals in HSE06, plus any spin–orbit shift from r²SCAN in VASP, lined up by the atoms' potentials in each slab's middle, and followed to the interface along any field there.", "check_against_measurements": {"summary": "The valence offsets were compared with published measurements on 103 pairs, whatever face was measured, and the conduction offsets on 40, many of them derived from measured gaps. They were 0.91 and 0.93 eV off (root mean square). Half of the valence offsets were within 0.38 eV, but 19 missed by over 1 eV, and the worst by 3.9 eV. Sorted afterwards, those with a face that is said to be made neutral by a partly filled plane, or with a warning of a field, did no better than predicting no change, and those with a gap of over 6 eV were about 1.2 eV off. The work and the dipole are unchecked. About a fifth of the library was added after this comparison: most of its magnets, ordered alloys and semimetals, every crystal of over 24 atoms, and those with Pr, Nd or a noble gas.", "properties": {"valence offset": {"bar": "missed, with a mean error in a change of 0.92 eV, against a bar of 0.35 and 1.76 for predicting no change", "least_change_taken_as_resolved": "0.95 eV"}, "conduction offset": {"bar": "missed, with a mean error in a change of 0.70 eV, against a bar of 0.35 and 1.42 for predicting no change", "least_change_taken_as_resolved": "0.95 eV"}}}, "warnings": ["Nothing tests how far the two crystals would react in time, or whether this interface could be grown. Other faces, endings or oxygen contents can give very different values."], "caution": "Some of these results are doubtful; see the notes after them.", "substrate": {"formula": "RuSi", "space_group": "P2_13", "lattice_lengths_A": [4.701, 4.701, 4.701], "face": "(100)", "cells_in_the_ending": 1, "outer_planes_before_relaxing": "RuSi, RuSi at 1.1 Å, RuSi at 2.4 Å", "on_the_relaxed_bare_face": "each element's outermost atom lies at a depth of 0.0 Å for Ru and 0.0 Å for Si", "hse06_gap_eV": 0.7, "r2scan_rvv10_gap_without_spin_orbit_coupling_eV": 0.3, "spin_orbit_coupling_included": true, "bare_ionisation_energy_eV": 4.97, "bare_electron_affinity_eV": 4.27}, "film": {"formula": "ScAlO3", "space_group": "Pnma", "lattice_lengths_A": [5.224, 7.183, 4.926], "face": "(100)", "cells_in_the_ending": 1, "outer_planes_before_relaxing": "O₂, ScO at 0.7 Å, Al₂O at 1.1 Å, Sc at 1.4 Å", "on_the_relaxed_bare_face": "each element's outermost atom lies at a depth of 0.0 Å for O, 0.5 Å for Sc and 1.0 Å for Al", "note": "The lattice lengths are the unstrained crystal's, and the bare levels the strained film's.", "hse06_gap_eV": 6.54, "r2scan_rvv10_gap_without_spin_orbit_coupling_eV": 5.15, "spin_orbit_coupling_included": false, "bare_ionisation_energy_eV": 7.9, "bare_electron_affinity_eV": 1.36}, "fit": "2 cells of ScAlO₃(100) on 3 of RuSi(100), with [001] along [010], in 66.3 Å² and 260 atoms; the film is strained by −1.8% and −4.6% in the plane and +2.2% along its normal", "values": {"valence_offset_eV": -3.63, "conduction_offset_eV": 2.21, "work_of_separation_J_per_m2": 1.27, "shortest_distance_across_A": 1.75, "interface_dipole_eV": -0.7, "alignment": "straddling (type I), with the lower conduction edge in RuSi and the higher valence edge in RuSi"}, "standard_errors": {}, "definitions": {"valence_offset_eV": "The film's valence edge less the substrate's.", "conduction_offset_eV": "The film's conduction edge less the substrate's.", "work_of_separation_J_per_m2": "The energy to part the interface into two relaxed slabs, with the film still strained.", "shortest_distance_across_A": "The shortest distance between an atom of the substrate and one of the film.", "interface_dipole_eV": "How far joining raises the film's levels against the substrate's, from where a common vacuum level puts them."}, "search": ["the learned potential PET-MAD, with D3's dispersion, relaxed 32 placings, and has a work of separation of 1.72 J/m² for this one", "RuSi ends, before relaxing and in one cell of its face, in RuSi, RuSi at 1.1 Å, RuSi at 2.4 Å", "ScAlO₃ ends, before relaxing and in one cell of its face, in O₂, ScO at 0.7 Å, Al₂O at 1.1 Å, Sc at 1.4 Å"], "other_endings": [], "bonding": "shortest distance across 1.75 Å (O–Si, the film's atom first); contacts within 1.17 times their covalent radii and 0.7 Å of both atoms' shortest: O–Si 3.0 per nm² at 1.75–1.77 Å, O–Ru 3.0 per nm² at 2.23–2.38 Å, Sc–Ru 4.5 per nm² at 2.62–3.39 Å, Al–Ru 1.5 per nm² at 2.81 Å, Sc–Si 3.0 per nm² at 2.89–3.04 Å", "structure": {"cell_A": [[4.701, 0.0, 0.0], [0.0, 14.104, 0.0], [0.0, 0.0, 56.0]], "symbols": "Ru Si Si Ru Ru Si Si Ru Ru Si Si Ru Ru Si Si Ru Ru Si Si Ru Ru Si Si Ru Ru Si Si Ru Ru Si Si Ru Ru Si Si Ru Ru Si Si Ru Ru Si Si Ru Ru Si Si Ru Ru Si Si Ru Ru Si Si Ru Ru Si Si Ru Ru Si Si Ru Ru Si Si Ru Ru Si Si Ru Ru Si Si Ru Ru Si Si Ru Ru Si Si Ru Ru Si Si Ru Ru Si Si Ru Ru Si Si Ru Ru Si Si Ru Ru Si Si Ru Ru Si Si Ru Ru Si Si Ru Ru Si Si Ru Ru Si Si Ru O O Sc O Al Al O Sc O O O O Sc O Al Al O Sc O O O O Sc O Al Al O Sc O O O O Sc O Al Al O Sc O O O O Sc O Al Al O Sc O O O O Sc O Al Al O Sc O O O O Sc O Al Al O Sc O O O O Sc O Al Al O Sc O O O O Sc O Al Al O Sc O O O O Sc O Al Al O Sc O O O O Sc O Al Al O Sc O O O O Sc O Al Al O Sc O O O O Sc O Al Al O Sc O O O O Sc O Al Al O Sc O O", "substrate_atoms": 120, "positions_from_the_learned_potential_A": [[0.49, 2.01, 7.44], [2.88, 2.8, 7.47], [0.42, 4.34, 8.17], [2.85, 0.48, 8.32], [1.84, 2.91, 9.65], [4.28, 1.94, 9.66], [1.95, 0.43, 10.53], [4.15, 4.15, 10.67], [0.55, 1.79, 11.89], [2.77, 2.77, 12.04], [0.41, 4.29, 12.86], [2.92, 0.56, 13.02], [1.79, 2.92, 14.24], [4.29, 1.94, 14.39], [1.94, 0.41, 15.22], [4.14, 4.14, 15.37], [0.56, 1.79, 16.59], [2.76, 2.76, 16.74], [0.41, 4.29, 17.57], [2.92, 0.56, 17.72], [1.79, 2.92, 18.94], [4.29, 1.94, 19.09], [1.94, 0.41, 19.92], [4.14, 4.14, 20.07], [0.56, 1.79, 21.29], [2.76, 2.76, 21.44], [0.41, 4.29, 22.27], [2.92, 0.56, 22.42], [1.79, 2.92, 23.64], [4.29, 1.94, 23.79], [1.93, 0.43, 24.62], [4.14, 4.15, 24.74], [0.55, 1.84, 26.04], [2.74, 2.82, 26.18], [0.46, 4.24, 26.9], [2.85, 0.58, 27.01], [1.84, 2.73, 28.5], [4.32, 1.85, 28.45], [1.67, 0.38, 29.14], [4.15, 4.27, 29.12], [0.49, 6.71, 7.44], [2.88, 7.5, 7.47], [0.42, 9.04, 8.17], [2.85, 5.18, 8.32], [1.84, 7.62, 9.65], [4.28, 6.64, 9.66], [1.95, 5.13, 10.53], [4.15, 8.85, 10.67], [0.55, 6.49, 11.89], [2.77, 7.47, 12.04], [0.41, 8.99, 12.86], [2.92, 5.27, 13.02], [1.79, 7.62, 14.24], [4.29, 6.64, 14.39], [1.94, 5.11, 15.22], [4.14, 8.84, 15.37], [0.56, 6.49, 16.59], [2.76, 7.46, 16.74], [0.41, 8.99, 17.57], [2.92, 5.27, 17.72], [1.79, 7.62, 18.94], [4.29, 6.64, 19.09], [1.94, 5.11, 19.92], [4.14, 8.84, 20.07], [0.56, 6.49, 21.29], [2.76, 7.46, 21.44], [0.41, 8.99, 22.27], [2.92, 5.27, 22.42], [1.79, 7.62, 23.64], [4.29, 6.64, 23.79], [1.91, 5.14, 24.6], [4.14, 8.83, 24.77], [0.54, 6.54, 26.02], [2.73, 7.54, 26.19], [0.45, 8.94, 27.02], [2.83, 5.28, 26.95], [1.82, 7.54, 28.48], [4.26, 6.65, 28.51], [1.64, 5.17, 28.93], [4.34, 9.14, 29.43], [0.49, 11.41, 7.44], [2.88, 12.2, 7.47], [0.42, 13.74, 8.17], [2.85, 9.88, 8.32], [1.84, 12.32, 9.65], [4.28, 11.34, 9.66], [1.95, 9.84, 10.53], [4.15, 13.55, 10.67], [0.55, 11.19, 11.89], [2.77, 12.17, 12.04], [0.41, 13.69, 12.86], [2.92, 9.97, 13.02], [1.79, 12.32, 14.24], [4.29, 11.34, 14.39], [1.94, 9.82, 15.22], [4.14, 13.54, 15.37], [0.56, 11.19, 16.59], [2.76, 12.17, 16.74], [0.41, 13.69, 17.57], [2.92, 9.97, 17.72], [1.79, 12.32, 18.94], [4.29, 11.34, 19.09], [1.94, 9.82, 19.92], [4.14, 13.54, 20.07], [0.56, 11.19, 21.29], [2.76, 12.17, 21.44], [0.41, 13.69, 22.27], [2.92, 9.97, 22.42], [1.79, 12.32, 23.64], [4.29, 11.34, 23.79], [1.95, 9.8, 24.6], [4.15, 13.55, 24.75], [0.58, 11.14, 25.95], [2.78, 12.13, 26.05], [0.37, 13.67, 26.94], [2.96, 9.94, 27.1], [1.84, 12.26, 28.2], [4.35, 11.37, 28.51], [1.77, 10.02, 29.12], [4.17, 13.6, 29.24], [3.95, 3.44, 48.56], [3.95, 6.66, 48.56], [3.31, 1.53, 48.03], [1.37, 5.05, 48.02], [0.79, 6.72, 47.6], [0.79, 3.39, 47.6], [0.63, 1.53, 47.76], [3.28, 5.05, 47.47], [2.33, 2.86, 46.65], [2.33, 0.19, 46.65], [0.02, 3.69, 46.0], [0.02, 6.42, 46.0], [1.04, 1.53, 45.46], [2.65, 5.05, 45.3], [3.22, 6.79, 45.04], [3.22, 3.31, 45.04], [3.79, 1.53, 44.85], [0.76, 5.05, 44.59], [1.75, 2.86, 43.99], [1.75, 0.19, 44.0], [4.1, 3.72, 43.39], [4.09, 6.38, 43.4], [3.11, 1.53, 42.8], [1.44, 5.05, 42.59], [0.88, 6.82, 42.37], [0.88, 3.29, 42.37], [0.32, 1.53, 42.15], [3.35, 5.05, 41.94], [2.37, 2.86, 41.34], [2.36, 0.2, 41.34], [0.01, 3.72, 40.73], [0.01, 6.38, 40.73], [1.0, 1.53, 40.13], [2.67, 5.05, 39.92], [3.23, 6.82, 39.7], [3.23, 3.29, 39.7], [3.79, 1.53, 39.48], [0.76, 5.05, 39.27], [1.74, 2.86, 38.67], [1.74, 0.19, 38.67], [4.1, 3.72, 38.06], [4.09, 6.38, 38.06], [3.11, 1.53, 37.46], [1.44, 5.05, 37.25], [0.88, 6.82, 37.03], [0.88, 3.29, 37.03], [0.32, 1.53, 36.81], [3.35, 5.05, 36.6], [2.37, 2.86, 36.0], [2.36, 0.2, 36.0], [0.01, 3.71, 35.39], [0.02, 6.39, 35.38], [0.99, 1.51, 34.8], [2.69, 5.06, 34.56], [3.24, 6.83, 34.41], [3.22, 3.28, 34.39], [3.77, 1.52, 34.13], [0.75, 5.02, 33.97], [1.73, 2.9, 33.37], [1.73, 0.16, 33.31], [4.09, 3.72, 32.73], [4.1, 6.46, 32.71], [3.12, 1.6, 32.1], [1.3, 5.08, 31.89], [0.94, 6.88, 31.81], [0.89, 3.25, 31.72], [0.34, 1.56, 31.54], [3.25, 5.08, 31.36], [2.41, 3.02, 30.75], [2.5, 0.15, 30.68], [3.95, 10.5, 48.56], [3.95, 13.71, 48.56], [3.31, 8.58, 48.03], [1.37, 12.1, 48.02], [0.79, 13.77, 47.6], [0.79, 10.44, 47.6], [0.63, 8.58, 47.76], [3.28, 12.1, 47.47], [2.33, 9.91, 46.65], [2.33, 7.24, 46.65], [0.02, 10.74, 46.0], [0.02, 13.47, 46.0], [1.04, 8.58, 45.46], [2.65, 12.1, 45.3], [3.22, 13.84, 45.04], [3.22, 10.36, 45.04], [3.79, 8.58, 44.85], [0.76, 12.1, 44.59], [1.75, 9.91, 43.99], [1.75, 7.25, 44.0], [4.1, 10.77, 43.39], [4.09, 13.44, 43.4], [3.11, 8.58, 42.8], [1.44, 12.1, 42.59], [0.88, 13.87, 42.37], [0.88, 10.34, 42.37], [0.32, 8.58, 42.15], [3.35, 12.1, 41.94], [2.37, 9.91, 41.34], [2.36, 7.25, 41.34], [0.01, 10.77, 40.73], [0.01, 13.43, 40.73], [1.0, 8.58, 40.13], [2.67, 12.1, 39.92], [3.23, 13.87, 39.7], [3.23, 10.34, 39.7], [3.79, 8.58, 39.48], [0.76, 12.1, 39.27], [1.74, 9.91, 38.67], [1.74, 7.25, 38.67], [4.1, 10.77, 38.06], [4.09, 13.44, 38.06], [3.11, 8.58, 37.46], [1.44, 12.1, 37.25], [0.88, 13.87, 37.03], [0.88, 10.34, 37.03], [0.32, 8.58, 36.81], [3.35, 12.1, 36.6], [2.37, 9.91, 36.0], [2.36, 7.25, 36.0], [0.03, 10.77, 35.36], [0.01, 13.45, 35.36], [1.01, 8.59, 34.84], [2.67, 12.09, 34.55], [3.22, 13.87, 34.35], [3.24, 10.34, 34.37], [3.81, 8.58, 34.15], [0.75, 12.14, 33.92], [1.76, 9.88, 33.33], [1.75, 7.26, 33.39], [4.1, 10.72, 32.69], [4.08, 13.41, 32.7], [3.13, 8.51, 32.16], [1.34, 12.07, 31.8], [0.82, 13.91, 31.65], [0.9, 10.26, 31.77], [0.32, 8.55, 31.42], [3.29, 12.08, 31.26], [2.5, 10.01, 30.72], [2.39, 7.11, 30.79]], "relaxed_positions_A": [[0.49, 2.01, 7.44], [2.88, 2.8, 7.47], [0.42, 4.34, 8.17], [2.85, 0.48, 8.32], [1.84, 2.91, 9.65], [4.28, 1.94, 9.66], [1.95, 0.43, 10.53], [4.15, 4.15, 10.67], [0.55, 1.79, 11.89], [2.77, 2.77, 12.04], [0.41, 4.29, 12.86], [2.92, 0.56, 13.02], [1.79, 2.92, 14.24], [4.29, 1.94, 14.39], [1.94, 0.41, 15.22], [4.14, 4.14, 15.37], [0.56, 1.79, 16.59], [2.76, 2.76, 16.74], [0.41, 4.29, 17.57], [2.92, 0.56, 17.72], [1.79, 2.92, 18.94], [4.29, 1.94, 19.09], [1.94, 0.41, 19.92], [4.14, 4.14, 20.07], [0.56, 1.79, 21.29], [2.76, 2.76, 21.44], [0.41, 4.29, 22.27], [2.92, 0.56, 22.42], [1.79, 2.92, 23.64], [4.29, 1.94, 23.79], [1.94, 0.41, 24.64], [4.14, 4.14, 24.74], [0.54, 1.78, 25.97], [2.74, 2.78, 26.13], [0.45, 4.28, 26.92], [2.87, 0.57, 27.04], [1.78, 2.79, 28.34], [4.28, 1.89, 28.53], [1.69, 0.36, 29.23], [4.18, 4.32, 29.17], [0.49, 6.71, 7.44], [2.88, 7.5, 7.47], [0.42, 9.04, 8.17], [2.85, 5.18, 8.32], [1.84, 7.62, 9.65], [4.28, 6.64, 9.66], [1.95, 5.13, 10.53], [4.15, 8.85, 10.67], [0.55, 6.49, 11.89], [2.77, 7.47, 12.04], [0.41, 8.99, 12.86], [2.92, 5.27, 13.02], [1.79, 7.62, 14.24], [4.29, 6.64, 14.39], [1.94, 5.11, 15.22], [4.14, 8.84, 15.37], [0.56, 6.49, 16.59], [2.76, 7.46, 16.74], [0.41, 8.99, 17.57], [2.92, 5.27, 17.72], [1.79, 7.62, 18.94], [4.29, 6.64, 19.09], [1.94, 5.11, 19.92], [4.14, 8.84, 20.07], [0.56, 6.49, 21.29], [2.76, 7.46, 21.44], [0.41, 8.99, 22.27], [2.92, 5.27, 22.42], [1.79, 7.62, 23.64], [4.29, 6.64, 23.79], [1.92, 5.13, 24.61], [4.14, 8.84, 24.77], [0.54, 6.53, 25.99], [2.75, 7.53, 26.17], [0.45, 8.97, 27.0], [2.86, 5.3, 26.96], [1.82, 7.58, 28.42], [4.29, 6.62, 28.51], [1.71, 5.11, 29.0], [4.33, 9.07, 29.46], [0.49, 11.41, 7.44], [2.88, 12.2, 7.47], [0.42, 13.74, 8.17], [2.85, 9.88, 8.32], [1.84, 12.32, 9.65], [4.28, 11.34, 9.66], [1.95, 9.84, 10.53], [4.15, 13.55, 10.67], [0.55, 11.19, 11.89], [2.77, 12.17, 12.04], [0.41, 13.69, 12.86], [2.92, 9.97, 13.02], [1.79, 12.32, 14.24], [4.29, 11.34, 14.39], [1.94, 9.82, 15.22], [4.14, 13.54, 15.37], [0.56, 11.19, 16.59], [2.76, 12.17, 16.74], [0.41, 13.69, 17.57], [2.92, 9.97, 17.72], [1.79, 12.32, 18.94], [4.29, 11.34, 19.09], [1.94, 9.82, 19.92], [4.14, 13.54, 20.07], [0.56, 11.19, 21.29], [2.76, 12.17, 21.44], [0.41, 13.69, 22.27], [2.92, 9.97, 22.42], [1.79, 12.32, 23.64], [4.29, 11.34, 23.79], [1.95, 9.81, 24.63], [4.14, 13.53, 24.75], [0.57, 11.16, 25.97], [2.78, 12.15, 26.12], [0.4, 13.66, 26.98], [2.96, 9.95, 27.13], [1.83, 12.23, 28.27], [4.32, 11.37, 28.61], [1.74, 10.01, 29.2], [4.18, 13.6, 29.33], [3.88, 3.39, 48.73], [3.88, 6.61, 48.73], [3.24, 1.47, 48.19], [1.3, 5.0, 48.19], [0.73, 6.67, 47.77], [0.73, 3.33, 47.77], [0.56, 1.47, 47.93], [3.21, 5.0, 47.63], [2.26, 2.81, 46.82], [2.26, 0.14, 46.82], [-0.04, 3.64, 46.17], [-0.04, 6.36, 46.17], [0.97, 1.47, 45.62], [2.58, 5.0, 45.47], [3.15, 6.74, 45.21], [3.15, 3.26, 45.21], [3.72, 1.47, 45.02], [0.69, 5.0, 44.76], [1.68, 2.81, 44.16], [1.68, 0.14, 44.16], [4.03, 3.67, 43.56], [4.03, 6.33, 43.56], [3.04, 1.47, 42.97], [1.37, 5.0, 42.76], [0.81, 6.76, 42.54], [0.81, 3.24, 42.54], [0.25, 1.47, 42.32], [3.28, 5.0, 42.11], [2.3, 2.81, 41.51], [2.3, 0.14, 41.51], [-0.05, 3.67, 40.89], [-0.05, 6.33, 40.9], [0.93, 1.48, 40.3], [2.6, 5.0, 40.09], [3.16, 6.76, 39.87], [3.16, 3.24, 39.87], [3.72, 1.47, 39.65], [0.69, 5.0, 39.44], [1.68, 2.81, 38.84], [1.67, 0.14, 38.84], [4.03, 3.67, 38.23], [4.03, 6.33, 38.23], [3.04, 1.47, 37.63], [1.37, 5.0, 37.42], [0.81, 6.76, 37.2], [0.81, 3.24, 37.2], [0.25, 1.47, 36.98], [3.28, 5.0, 36.77], [2.3, 2.81, 36.17], [2.3, 0.14, 36.17], [-0.07, 3.67, 35.59], [-0.05, 6.35, 35.56], [0.93, 1.45, 34.96], [2.61, 5.02, 34.75], [3.17, 6.78, 34.55], [3.16, 3.23, 34.56], [3.71, 1.46, 34.32], [0.67, 4.98, 34.13], [1.66, 2.84, 33.61], [1.65, 0.09, 33.49], [4.04, 3.67, 32.95], [4.02, 6.4, 32.88], [3.08, 1.56, 32.27], [1.2, 5.01, 32.07], [0.86, 6.81, 31.97], [0.85, 3.18, 31.96], [0.28, 1.51, 31.7], [3.16, 4.97, 31.5], [2.4, 3.0, 31.08], [2.44, 0.13, 30.81], [3.88, 10.44, 48.73], [3.88, 13.66, 48.73], [3.24, 8.53, 48.19], [1.3, 12.05, 48.19], [0.73, 13.72, 47.77], [0.73, 10.39, 47.77], [0.56, 8.53, 47.93], [3.21, 12.05, 47.63], [2.26, 9.86, 46.82], [2.26, 7.19, 46.82], [-0.04, 10.69, 46.17], [-0.04, 13.42, 46.17], [0.97, 8.53, 45.62], [2.58, 12.05, 45.47], [3.15, 13.79, 45.21], [3.15, 10.31, 45.21], [3.72, 8.53, 45.02], [0.69, 12.05, 44.76], [1.68, 9.86, 44.16], [1.68, 7.19, 44.16], [4.03, 10.72, 43.56], [4.03, 13.38, 43.56], [3.04, 8.53, 42.97], [1.37, 12.05, 42.76], [0.81, 13.82, 42.54], [0.81, 10.29, 42.54], [0.25, 8.53, 42.32], [3.28, 12.05, 42.11], [2.3, 9.86, 41.51], [2.3, 7.2, 41.51], [-0.05, 10.72, 40.89], [-0.05, 13.38, 40.9], [0.93, 8.53, 40.3], [2.6, 12.05, 40.09], [3.16, 13.82, 39.87], [3.16, 10.29, 39.87], [3.72, 8.53, 39.65], [0.69, 12.05, 39.44], [1.68, 9.86, 38.84], [1.67, 7.19, 38.84], [4.03, 10.72, 38.23], [4.03, 13.38, 38.23], [3.04, 8.53, 37.63], [1.37, 12.05, 37.42], [0.81, 13.82, 37.2], [0.81, 10.29, 37.2], [0.25, 8.53, 36.98], [3.28, 12.05, 36.77], [2.3, 9.86, 36.17], [2.3, 7.2, 36.17], [-0.04, 10.71, 35.52], [-0.06, 13.38, 35.54], [0.93, 8.54, 34.99], [2.6, 12.04, 34.72], [3.15, 13.81, 34.5], [3.17, 10.29, 34.5], [3.73, 8.53, 34.29], [0.68, 12.09, 34.04], [1.69, 9.84, 33.48], [1.67, 7.2, 33.56], [4.03, 10.68, 32.81], [4.01, 13.36, 32.85], [3.07, 8.43, 32.26], [1.28, 12.03, 31.95], [0.78, 13.88, 31.8], [0.84, 10.21, 31.91], [0.25, 8.5, 31.52], [3.23, 12.05, 31.36], [2.41, 9.97, 30.82], [2.33, 7.03, 30.96]], "largest_force_eV_per_A": 0.011}, "notes_on_the_results": {"warnings": ["Alone, the slab of RuSi has states deep in its gap, as a face that isn't fully reconstructed does. Its bare levels, the dipole and the work may therefore be far from a real surface's, and so may the line-up where the crystals hardly bond.", "In the slab of ScAlO₃, the elements' potentials have shifted from the bulk's by amounts that differ by 0.36 eV, and their mean places its edges.", "The joined cell has next to no gap in r²SCAN, so the offsets depend on how the states there are filled."]}, "run_times": ["structure search with the learned potential PET-MAD and D3 (260 atoms): 685 s on 16 vCPUs (AMD EPYC).", "r²SCAN+rVV10 potentials and edges of a bulk crystal in our DFT code, 2 runs (8 to 20 atoms): 5 to 6 s each on 16 vCPUs (AMD EPYC).", "HSE06 band edges of a bulk crystal in our DFT code, 2 runs (8 to 20 atoms): 9 to 11 s each on 16 vCPUs (AMD EPYC).", "r²SCAN+rVV10 relaxation of a slab in our DFT code, 4 runs (120 to 260 atoms): 97 to 4,069 s each on 16 vCPUs (AMD EPYC, Intel Xeon).", "r²SCAN+rVV10 single point of a slab in our DFT code (260 atoms): 455 s on 60 vCPUs (AMD EPYC).", "r²SCAN+rVV10 single point of a slab in our DFT code, 2 runs (120 to 140 atoms): 116 to 128 s each on 16 vCPUs (AMD EPYC)."]}